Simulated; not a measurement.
{"reaction": "MoCl5 + SiF(OH)(OSiH3)2 → Mo(OSiF(OSiH3)2)Cl4 + HCl", "site": "SiF(OH)(OSiH3)2 stands for a silanol beside a fluoride. The surface is silica.", "what": "Exchange. It breaks Mo–Cl and H–O, and makes Mo–O and H–Cl.", "about": "In area-selective deposition, unwanted growth often starts at a few sites or flaws of the surface that should stay bare. This is one first reaction at such a site, of a precursor, a fragment of one, an inhibitor, a co-reactant or a by-product. The second reactant is a small molecule that stands for one site of a surface, and its other groups only cap the bonds that would go on into the solid. It's free in the gas, so it lacks the solid's stiffness, crowding and neighbouring sites, and a cap that bends round and binds can set a value or a trend. Each molecule is taken as a monomer, though some dimerise, as many of Al's do. The entropies and rates are those of two free molecules, so they don't give a chance of sticking to a surface. The reaction was listed by rule, so the same pair may react faster in another way, and its molecules may never have been made. A complex may be held by a cap, and needn't be the lowest. Formulas show which atoms were joined at the start, and no multiple bonds.", "method": {"program": "PySCF 2.15.1, in Gaussian basis sets with density fitting. Elements beyond Kr have scalar-relativistic core potentials, and lighter ones no relativity.", "search": "The learned potential OrbMol-v2 searched each molecule's shapes, conformers and spins. It sought the path from random guesses with the bonds half made, and by drawing the free molecules together, and followed each saddle down on both sides. Isomers of one complex are taken to interconvert freely.", "structures": "The lowest few forms of each molecule and the lowest path's saddles were relaxed in ωB97X-D3(BJ), in def2-TZVP with def2-SVP on C and H. So were that path's intermediates, and the reactants' complex and the deepest one where the potential binds them by over 34 kJ/mol, in one whole spin. That functional also gave the harmonic vibrations (by finite differences), the dipoles, the Mayer bond orders and the Hirshfeld charges, whose free atoms are spherical, spin-restricted Hartree–Fock ones.", "energies": "Single points on those structures in def2-TZVPD, with no counterpoise correction. ωB97M-V is the main method, and each molecule has the spin that is lowest in it. Open shells are unrestricted, and so is a singlet saddle, pair's complex or molecule with a partly filled d shell, where ωB97X-D3(BJ) finds that lower. Those states were tested for stability only in that functional, from which the others start. The d⁰ molecules of Cr, Ru and Os were tested too, unless a doubt says otherwise, but are taken as open shells only where all four functionals prefer that by 8 kJ/mol or more, since exact exchange favours it. Other singlet molecules are restricted and untested. r²SCAN has no exact exchange, and usually puts barriers too low. Spin–orbit coupling is left out, but for the levels of free O, OH and halogen atoms, which are from separate first-order PBE0 runs in our DFT code.", "thermal_terms": "Ideal gases at 1 bar, of rigid rotors with unscaled harmonic vibrations, each in one conformer. The entropy of modes under about 100 cm⁻¹ is damped by Grimme's formula. All the methods share these terms.", "rates": "Transition-state theory from the free reactants over each saddle, with Eckart's tunnelling. That is in series with their meeting, as hard spheres 5 Å across, and with the products' parting, by detailed balance with such a meeting (or for a single product, with its falling apart at kT/h). They're forward rates, in the limit of high pressure, with any complex in a steady state. An error of 10 kJ/mol changes one eightfold at 300 °C. The shared entropies' error can be tenfold too, and isn't in the spread."}, "known_errors": ["Against measurements on small molecules, ωB97M-V missed three of our five marks. Its reaction enthalpies are off by 7 kJ/mol on average (8%) in 27 cases with no transition metal, which passed, and by 20 (24%) in 14 with one, which missed. Its 16 rates of abstraction are off threefold on average, which passed. Its 12 other rates are off twentyfold, and their changes between like cases by 106%, which missed. The worst are its only two of transition metals: Ti(NMe2)4 with NH3 is ten million times too slow, for no known reason, and Fe(CO)4 with H2, which changes spin, 20,000 times too fast. Its 20 activation energies are off by 7 kJ/mol (42%), which missed. In that order CCSD(T), which lacks that Ti case, is off by 6%, 16%, elevenfold, eightfold and 21%. Four more cases have no calculated rate. Nearly all the rates are of silanes and germanes, and none is of Mo, W, Ru, Rh or Ir, nor of an exchange between centres, a silylation, an addition to an oxo or a transfer of O.", "In 47 random cases with a rate, most of them small, a separate search from other random starts gave one over ten times higher in 1 (2%), by 300,000 times, and over ten times lower in 2.", "DFT refines only the potential's lowest saddle for a stage, unless that fails. ", "No site's model was checked against a measurement on a surface. So a small difference between two sites may be chance."], "molecules": {"MoCl5": {"spin": "doublet", "reacting_bonds": ["Mo–Cl 2.28 Å, order 1.13"], "charges_e": ["Mo +0.65"], "dipole_D": 1.23, "symmetry_number": 2}, "SiF(OH)(OSiH3)2": {"spin": "singlet", "reacting_bonds": ["H–O 0.96 Å, order 0.93"], "dipole_D": 1.27, "symmetry_number": 1}, "Mo(OSiF(OSiH3)2)Cl4": {"spin": "doublet", "reacting_bonds": ["Mo–O 1.77 Å, order 1.12"], "charges_e": ["Mo +0.75"], "dipole_D": 2.45, "symmetry_number": 1}, "HCl": {"spin": "singlet", "reacting_bonds": ["H–Cl 1.28 Å, order 0.99"], "dipole_D": 1.26, "symmetry_number": 1}}, "reaction_enthalpy_at_298_K_kJ_mol": {"ωB97M-V": -46.4, "PW6B95-D3(BJ)": -40.7, "PBE0-D3(BJ)": -35.0, "r²SCAN-D4": -30.4, "range": "16.0 kJ/mol, 42% of their mean size", "signs": "agree"}, "of_which_zero_point_kJ_mol": -6.5, "reaction_entropy_at_298_K_J_mol_K": -70.8, "ωB97M-V_reaction_free_energy_at_1_bar_kJ_mol": {"100 °C": -20.1, "200 °C": -13.3, "300 °C": -6.6, "400 °C": 0.0}, "paths": [{"whole_spin": "doublet", "tries": 224, "path": "The lowest found. A lower one may exist.", "stages": [{"saddle_between": "the reactants' complex and the products' complex, by descents on the potential, whose saddle is like this one", "imaginary_mode_cm-1": "953i", "enthalpy_over_the_free_reactants_at_298_K_kJ_mol": {"ωB97M-V": 0.1, "PW6B95-D3(BJ)": -3.9, "PBE0-D3(BJ)": -3.3, "r²SCAN-D4": -5.3, "range": "5.4 kJ/mol, of values near zero", "signs": "too near zero to tell"}, "of_which_zero_point_kJ_mol": -6.9, "entropy_at_298_K_J_mol_K": -227.8, "parting": ["Mo–Cl 2.61 Å, order 0.59", "H–O 1.29 Å, order 0.30"], "forming": ["Mo–O 1.98 Å, order 0.63", "H–Cl 1.48 Å, order 0.60"], "charge_on_the_first_reactants_atoms_e": 0.11, "spin_on_them": 0.99, "structure_Å": "Mo 0.00 0.00 0.00; Cl 1.67 1.46 -0.49; Cl 1.41 -1.26 1.15; Cl -1.76 -1.32 0.76; Cl -1.69 1.71 -1.02; Cl -0.07 -0.91 -2.00; O -0.62 1.31 1.35; H -1.31 1.86 0.40; Si -1.29 1.15 2.87; F -0.87 2.48 3.61; O -0.64 -0.10 3.61; Si -1.01 -1.61 4.18; H -2.47 -1.85 4.02; H -0.23 -2.62 3.43; H -0.65 -1.65 5.61; O -2.88 1.12 2.76; Si -4.31 0.58 2.14; H -4.33 0.80 0.68; H -5.38 1.36 2.79; H -4.47 -0.86 2.45"}], "lowest_complexes_found": [{"what": "the reactants' complex", "enthalpy_over_the_free_reactants_at_298_K_kJ_mol": {"ωB97M-V": -65.6, "PW6B95-D3(BJ)": -72.2, "PBE0-D3(BJ)": -63.3, "r²SCAN-D4": -61.3, "range": "10.9 kJ/mol, 17% of their mean size", "signs": "agree"}, "entropy_at_298_K_J_mol_K": -216.2, "parting": ["Mo–Cl 2.30 Å, order 1.10", "H–O 0.97 Å, order 0.90"], "forming": ["Mo–O 2.23 Å, order 0.28", "H–Cl 2.78 Å, order 0.00"], "charge_on_the_first_reactants_atoms_e": -0.03, "spin_on_them": 0.98}]}], "rates": {"°C": [100, 200, 300, 400], "log10_rate_constant_cm3_per_molecule_and_s": {"ωB97M-V": [-18.2, -18.0, -17.9, -17.7], "PW6B95-D3(BJ)": [-17.7, -17.6, -17.5, -17.4], "PBE0-D3(BJ)": [-17.8, -17.7, -17.6, -17.5], "r²SCAN-D4": [-17.6, -17.5, -17.4, -17.3], "range": [0.6, 0.5, 0.5, 0.4]}, "ωB97M-V_log10_chance_per_collision": [-8.6, -8.4, -8.3, -8.2], "ωB97M-V_limited_at_300_°C_by": "a saddle", "ωB97M-V_tunnelling_factor_at_the_highest_saddle": [1.3, 1.2, 1.1, 1.1]}, "run_times": ["search over shapes, conformers and spins, with the learned potential OrbMol-v2, 4 runs (2 to 18 atoms): 10 to 110 s each on 4 vCPUs (AMD EPYC, Intel Xeon).", "ωB97X-D3(BJ) relaxations and vibrations, and single points in four functionals, in PySCF (6 atoms): 1,621 s on 16 vCPUs (AMD EPYC).", "ωB97X-D3(BJ) relaxations and vibrations, and single points in four functionals, in PySCF (14 atoms): 922 s on 8 vCPUs (AMD EPYC).", "ωB97X-D3(BJ) relaxations and vibrations, and single points in four functionals, in PySCF (18 atoms): 5,751 s on 32 vCPUs (AMD EPYC).", "ωB97X-D3(BJ) relaxations and vibrations, and single points in four functionals, in PySCF (2 atoms): 8 s on 4 vCPUs (AMD EPYC).", "search for a reaction's path, with the learned potential OrbMol-v2, 2 runs (20 atoms): 523 to 576 s each on 16 vCPUs (AMD EPYC).", "ωB97X-D3(BJ) saddle search and vibrations, and single points in four functionals, in PySCF (20 atoms): 4,994 s on 32 vCPUs (AMD EPYC).", "ωB97X-D3(BJ) relaxation of a complex, its vibrations, and single points in four functionals, in PySCF (20 atoms): 8,494 s on 32 vCPUs (AMD EPYC)."]}